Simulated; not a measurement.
{"formula": "Fr4AtBr3", "space_group": "Cmmm", "property": "relaxed structure and formation energy", "method": {"name": "r²SCAN+rVV10", "program": "our DFT code", "known_error": "On compounds with a large volume per atom in our tests, it missed measured formation enthalpies by 0.06 eV per atom and volumes by 1.7% on average."}, "notes": ["A learned potential took the relaxation's first steps, and DFT finished it. No distortion of lower symmetry was looked for, except any that an order of spins or orbitals brings, so the crystal may be unstable against one.", "The values with spin–orbit coupling rest on a further run, with no atom moved. All the others leave it out. In our tests on six compounds, our DFT code and VASP differed by 0.01 eV per atom on average in the coupling's effect on the formation energy.", "The hull is built from a list of measured and predicted phases of these elements, in the same method. Most of those were relaxed by a learned potential and then loosely by DFT, which in a few left the potential's cell as it was.", "A label such as Fr1 counts that element's sites, in the structure's order.", "Our list of phases has no other structure of this formula, so none was compared.", "Nearly all the compounds of At and Fr from which the hull is built are copies of like elements' compounds, so a missing competing phase is likelier than usual.", "Spin–orbit coupling, left out unless a result names it, is strong in At. In our r²SCAN tests it raised four astatides' formation energies by 0.2 eV per At atom, lowered KAtF₄'s by as much, and narrowed the astatides' gaps by up to 0.9 eV.", "Astatine and francium have no stable isotopes, so this crystal is radioactive.", "The gap in r²SCAN+rVV10 is typically 20 to 30% too narrow, by our tests.", "With spin–orbit coupling a gap in r²SCAN+rVV10 is usually too narrow, so it needn't be nearer the real one than the gap without."], "values": {"formation_energy_eV_per_atom": -1.817, "energy_above_hull_meV_per_atom": 67, "band_gap_eV": 3.64, "gap_is_direct": true, "least_direct_gap_eV": 3.64, "density_g_per_cm3": 5.23, "volume_Å3_per_atom": 53.3, "magnetic_order": "none", "formation_energy_with_spin_orbit_eV_per_atom": -1.792, "band_gap_with_spin_orbit_eV": 2.95, "least_direct_gap_with_spin_orbit_eV": 2.95, "dimensions_of_bonding": 3, "is_polar": false, "nearest_neighbours_Å": {"Fr–Br": 3.64, "Fr–At": 3.88}, "neighbours": {"Fr1": "4 Br (2 at 3.64 and 2 at 3.77 Å) and 2 At at 3.89 Å [FrBr₄At₂ octahedron, angles 86 to 94°]", "Fr2": "5 Br (1 at 3.65 and 4 at 3.76 Å) and 1 At at 3.88 Å [FrBr₅At octahedron]", "At": "6 Fr (2 at 3.88 and 4 at 3.89 Å)", "Br1": "6 Fr (4 at 3.64 and 2 at 3.65 Å)", "Br2": "6 Fr (4 at 3.76 and 2 at 3.77 Å)"}, "lowest_mixture_of_other_formulas": [{"formula": "FrBr", "space_group": "Pm-3m", "share_of_atoms": 0.75, "formation_energy_eV_per_atom": -1.992, "structure_is_by_analogy": true}, {"formula": "FrAt", "space_group": "Pm-3m", "share_of_atoms": 0.25, "formation_energy_eV_per_atom": -1.557, "structure_is_by_analogy": true}], "energy_above_that_mixture_meV_per_atom": 67}, "structure": {"cell": {"a": 10.65, "b": 15.058, "c": 5.318}, "sites": [["Fr", "4g", 0.2335, 0, 0], ["Fr", "4j", 0, 0.2421, 0.5], ["At", "2c", 0.5, 0, 0.5], ["Br", "2d", 0, 0, 0.5], ["Br", "4e", 0.25, 0.25, 0]], "relaxed_in": "r²SCAN+rVV10", "before_relaxation": {"source": "a guess, made by putting other elements into another crystal's structure, with its cell estimated from like compounds, by learned potentials and a fit to DFT's volumes", "space_group": "Cmmm", "cell": {"a": 10.816, "b": 15.236, "c": 5.362}, "sites": [["Fr", "4g", 0.2325, 0, 0], ["Fr", "4j", 0, 0.2418, 0.5], ["At", "2c", 0.5, 0, 0.5], ["Br", "2d", 0, 0, 0.5], ["Br", "4e", 0.25, 0.25, 0]]}}, "notes_on_the_results": {"notes": ["The formation energy is relative to bcc Fr (a calculated form, as the solid has never been made), solid At₂ (a calculated form, as the solid has never been made) and solid Br₂.", "The relaxed crystal is itself among the listed phases, one built by analogy with a form of Cs₄IBr₃.", "No moments survive from a start with parallel spins.", "The band gap is direct, at Γ."]}, "run_times": {"relaxation_and_ground_state": ["The learned potential PET-MAD, first guess at the structure, which DFT may not use (8 atoms): 10 s on 4 vCPUs (AMD EPYC).", "Our DFT code, r²SCAN+rVV10 single point, 2 runs (8 atoms): 22 s (16 k-points) and 61 s (24 k-points, spin-polarised) on 4 vCPUs (Intel Xeon).", "Our DFT code, r²SCAN+rVV10 relaxation, 2 runs (8 atoms): 84 s (32 k-points, 2 steps) and 8.1 min (24 k-points, 24 steps) on 4 vCPUs (Intel Xeon).", "Our DFT code, r²SCAN+rVV10 relaxation (8 atoms, 96 k-points, 2 steps): 26 s on 16 vCPUs (Intel Xeon).", "Our DFT code, r²SCAN+rVV10 single point with band energies (8 atoms, 32 k-points, bands at 48 k-points): 24 s on 16 vCPUs (Intel Xeon).", "Our DFT code, r²SCAN+rVV10 single point with band energies (8 atoms, 32 k-points, bands at 4 k-points): 27 s on 4 vCPUs (Intel Xeon).", "Our DFT code, r²SCAN+rVV10+SOC single point with band energies, 2 runs (8 atoms, 16 k-points): 83 s (bands at 10 k-points) and 4.6 min (with a search for the band edges over many further k-points) on 16 vCPUs (Intel Xeon).", "Together these used 2.6 vCPU-hours."]}}